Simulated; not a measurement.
{"what": "One H atom of 5 eV hits a rearranged form of amorphous Si₃N₄ with NH₂ and NH, along the normal, as an ion from a plasma would", "aimed_at": "a point 0.1 Å from the highest Si atom", "series": "Other records change one of the energy, the projectile, the angle, the aim and the surface.", "method": "Born–Oppenheimer dynamics on r²SCAN forces from plane-wave PAW DFT in VASP, at a cutoff of 400 eV, with the PAW files Si_GW, N_GW_new and H_GW, the Γ point, Gaussian smearing of 0.08 eV and no dipole correction. Our script moved the atoms by velocity Verlet, with a varying time step. The slab was relaxed in r²SCAN, to forces of 0.04 eV/Å, and starts at rest, with no thermal or zero-point motion. The H arrives as a neutral atom with 5 eV far from the surface, and stands for an ion that has been neutralised on its way in. It starts spin-polarised, and the total spin is free to change. The atoms at the slab's back are on weak springs, with friction and a mass of at least 16 daltons, so that they take up the shock as a deep solid would. Atoms over 6.1 Å to the side of the first contact have a weaker friction, which takes up what would have spread sideways, unless the projectile has touched them or they're off their sites. Spin-polarised states are tried as atoms come loose. They're also tried every 70 steps while a bond is broken. If a trial's state is lower, and the atom or group that gains the moment is loose, that gets the difference back as motion, having been pulled back by too high a state. Otherwise the difference is lost. Whatever comes clear of the slab is taken out of the cell, and its energy is corrected for the rest of its way by calculating it and the slab apart. The run ends 60 fs after the last atom had 1 eV or was on its way out, or at a limit of time or steps. It goes on for up to 510 fs after the hardest collision while a halogen, or a projectile heavier than He, is driven in and most of the energy is potential, since it may then rebound. If a bond has changed, an atom other than H is over 2 Å from its place, or the slab has gained or lost an atom, it's then relaxed with its back held, which is a sudden quench.", "surface": "The slab was cut from a glass that learned NEP potentials quenched from the melt, and that r²SCAN+rVV10 relaxed to zero stress. Its lower part is held, and the cut bonds there are capped with H. The learned PET-MAD-S 1.6 annealed both the glass and the slab's top, and r²SCAN+rVV10 then chose among several forms. This is one patch of 1.2 nm² of one glass, whose sites differ from each other and from other patches'. Its top has tetrahedra that share an edge, which may be unusually reactive. All that, and any count in its name, describes the surface as it was first made. A further search with nothing added, on learned potentials and then in DFT, found a rearranged form, which is the start here. Its energy against the first, in eV a cell, is -0.89 in r²SCAN+rVV10, -1.07 in RPBE and -0.80 in rev-vdW-DF2. Back bonds broken: 3 Si–N. New ones: 2 Si–N. It has 2 more NH and 1 fewer NH₂. Pairs of tetrahedra that share an edge, which may be unusually reactive: 6, against 5 at first. A real surface needn't have this form. For this impact it was repeated sideways, to 2 times the area. The cell is Si₆₂N₉₂H₅₆, over 233 Å², and 10.2 Å thick. Here only 54 atoms count as its back, and the rest are free.", "known_errors": "This is one trajectory, and no yield or mean. The first collision changes smoothly with the aim and the energy, but what leaves and what damage stays can change wholly with a shift of a few tenths of an Å, as a real surface's vibrations would bring. The surface is undamaged, where one under a plasma is soon disordered. The electrons stay in their ground state, so an ion's neutralisation energy and any heating of the electrons are left out. Along the part of its path that lies no more than 1 Å outside the slab, Lindhard and Scharff's formula puts the projectile's loss to them at 1.3 eV (26% of its energy), which is only a rough guide for so slow an atom, and ignores the slab's gap, which should lessen it. The usual cells' sizes and frictions were tested with the learned potential NEP89 and a ZBL repulsion, on 780 impacts of Ar at 25 to 75 eV on 13 surfaces, against cells of about 800 to 1,500 atoms, which for the amorphous ones were wider but no deeper. The projectile's fate was the same in 97%, and the energy that it kept differed by a mean 0.4% of the impact's. Where either cell lost an atom off its top, both lost as many in about 70%. The counts of broken bonds differed by 28% of their mean. This sort of impact hasn't been checked against measurements.", "doubts": ["Some of these results are doubtful; see the notes after them."], "depths": "Depths count down from the host's top, which is the highest atom of its own elements in the slab at rest, outside any loose molecule, and are negative above that. Bonds are judged by distance.", "first_atoms_near_the_line_of_flight_in_r²SCAN": [{"atom": "H", "depth_Å": -0.73, "off_the_line_by_Å": 0.6, "bonded_to": "1 N", "its_shortest_bond_Å": 1.01, "Bader_charge_e": 0.49}, {"atom": "N", "depth_Å": 0.0, "off_the_line_by_Å": 0.66, "bonded_to": "1 Si and 2 H", "its_shortest_bond_Å": 1.01, "Bader_charge_e": -1.77}, {"atom": "H", "depth_Å": -0.02, "off_the_line_by_Å": 1.68, "bonded_to": "1 N", "its_shortest_bond_Å": 1.02, "Bader_charge_e": 0.53}, {"atom": "Si", "depth_Å": 1.51, "off_the_line_by_Å": 0.1, "bonded_to": "4 N", "its_shortest_bond_Å": 1.69, "Bader_charge_e": 3.07}], "outcome_in_r²SCAN": "The H stays, and once relaxed lies 0.2 Å above the host's top, bonded to 1 N (1.01 Å). Knocked off the top: H. Once relaxed, atoms of the slab that have moved by over 1 Å: 1 H (it began level with the host's top), of which 1 took a like atom's place (1 with no change of bonds, as when a group turns). The furthest move is 1.83 Å. Bonds between its remaining atoms that are broken: none. New ones: none.", "the_trajectory_in_r²SCAN": {"fs": 234, "steps": 400, "the_projectile's_greatest_depth_Å": 0.42, "its_closest_approaches_Å": {"H": 0.82, "N": 0.89, "Si": 1.69}, "what_came_clear": [{"what": "H", "through": "the top", "clear_after_fs": 57, "from_depths_Å": [-0.7], "kinetic_energy_far_away_eV": 1.43, "degrees_from_the_normal": 83, "cost_of_the_rest_of_its_way_when_taken_out_eV": 0.01}], "greatest_kinetic_energy_of_one_of_the_slab's_atoms_eV": {"Si": {"in_the_trajectory": 0.11, "from_a_head-on_collision_of_two_free_atoms": 0.67}, "N": {"in_the_trajectory": 0.56, "from_a_head-on_collision_of_two_free_atoms": 1.25}, "H": {"in_the_trajectory": 1.75, "from_a_head-on_collision_of_two_free_atoms": 5.0}}, "where_the_energy_is_at_the_end_eV": {"the_motion_of_all_that_left": 1.43, "the_motion_of_all_that_stayed": 1.55, "potential_energy": 1.87, "taken_up_by_friction": 0.24, "lost_in_changes_of_electronic_state": 0.0, "lost_by_the_total's_error": -0.09}, "some_steps": {"columns": ["fs", "the projectile's depth, Å", "its kinetic energy, eV", "its nearest atom, Å", "the slab's kinetic energy, eV", "the potential energy, eV"], "rows": [[0.3, -3.49, 5.01, "H 2.82", 0.0, -0.01], [2.3, -2.86, 5.01, "H 2.21", 0.0, -0.01], [4.4, -2.23, 4.94, "H 1.61", 0.0, 0.06], [6.4, -1.61, 4.34, "H 1.07", 0.01, 0.65], [8.5, -1.08, 2.58, "H 0.82", 0.28, 2.14], [8.9, -1.0, 2.36, "H 0.84", 0.43, 2.21], [12.0, -0.49, 1.96, "N 1.14", 1.09, 1.95], [15.6, -0.02, 1.32, "N 1.15", 1.76, 1.91], [67.9, -0.92, 0.94, "N 1.27", 0.65, 1.98], [123.2, -0.1, 0.32, "N 0.98", 1.79, 1.44], [165.7, -0.76, 0.89, "N 1.05", 0.92, 1.71], [230.0, 0.24, 1.05, "N 1.11", 1.16, 1.21]]}}, "the_hardest_collision": {"about": "The step with the greatest force on the projectile, before anything had left. Its potential energy counts from the slab at rest and the projectile far away, and is a single point in each method on r²SCAN's structures.", "fs": 8.5, "depth_Å": -1.08, "nearest_atom": "H", "distance_Å": 0.82, "r²SCAN_force_eV_per_Å": 6.2, "the_projectile's_kinetic_energy_eV": 2.58, "potential_energy_eV": {"r²SCAN": 2.15, "r²SCAN+rVV10": 2.12, "PBEsol": 2.0, "RPBE": 2.25}, "the_methods'_spread": "0.25 eV, which is 5% of the impact's energy", "potential_energy_in_tests_eV": {"r²SCAN with a cutoff of 600 eV": 2.14}}, "afterwards": {"about": "The slab was relaxed in r²SCAN to forces of 0.06 eV/Å, which can leave a few tenths of an eV of strain. The lasting energy is that of this slab, and of each atom or group that was taken out, relaxed and at rest, over the untouched slab's and the free projectile's. The other methods' are single points on r²SCAN's structures.", "lasting_energy_eV (negative is downhill)": {"r²SCAN": 0.03, "r²SCAN+rVV10": 0.04, "PBEsol": 0.01, "RPBE": -0.02}, "methods_on_its_sign": "too near zero to tell", "the_projectile's_place": "0.81 1.30 0.17", "the_furthest_moves_of_over_1_Å": ["H from 1.14 1.23 0.02 to 0.24 -0.14 0.83"]}, "starting_structure": {"about": "36 atoms at and beneath the first contact, relaxed in r²SCAN. All places are in Cartesian Å, with x and y from the aim, and z from the host's top. The line of flight crosses x = y = 0 at z = -1.51.", "cell": [[-10.136, 10.854, 0.0], [-11.321, -10.854, 0.0], [0.0, 0.0, 24.2]], "r²SCAN_gap_on_these_k-points_eV": 4.22, "atoms": ["H 0.58 -0.17 0.73", "H 1.14 1.23 0.02", "N 0.42 0.51 0.00", "N 3.70 2.96 -0.50", "H 3.55 -1.72 -0.78", "H -2.10 -1.49 -1.05", "H 0.36 3.77 -1.36", "N -1.15 -1.44 -1.40", "N 3.35 -1.00 -1.45", "Si -0.09 -0.03 -1.51", "N 0.96 4.46 -1.81", "H -1.00 2.10 -2.11", "H 0.01 -4.49 -2.41", "N -0.42 1.36 -2.50", "Si 4.49 -0.31 -2.51", "H -2.31 -0.06 -2.60", "N 0.77 -0.95 -2.66", "N -3.27 -0.33 -2.77", "Si -0.45 -2.13 -2.84", "Si 2.36 -1.18 -2.88", "N 0.24 -3.67 -2.98", "N -3.28 2.45 -3.13", "Si -4.21 1.06 -3.14", "N 2.73 2.57 -3.15", "Si 1.69 3.96 -3.30", "N 2.74 -2.64 -3.67", "N 3.28 0.00 -3.70", "H -2.51 2.29 -3.80", "Si -3.68 -1.65 -3.83", "Si -0.05 1.66 -4.17", "N 0.32 3.39 -4.32", "N -1.26 -1.92 -4.34", "Si 2.73 1.42 -4.47", "N 1.21 0.83 -5.03", "N -1.38 1.14 -5.14", "Si -1.71 -0.56 -5.36"]}, "notes_on_the_results": {"doubts": ["The run reached its limit of steps at 234 fs, so more might yet have happened."]}, "run_times": ["r²SCAN relaxation in VASP (210 atoms): 3,428 s on 32 vCPUs (Intel Xeon).", "single points of a free atom or molecule in VASP, in several spin states (r²SCAN), 2 runs (1 atoms): 30 s each on 16 vCPUs (AMD EPYC).", "a leg of a r²SCAN trajectory in VASP, 8 runs (211 atoms): 3,764 to 7,692 s each on 32 vCPUs (AMD EPYC, Intel Xeon).", "single points in VASP (r²SCAN, r²SCAN+rVV10, PBEsol, RPBE), 3 runs (210 to 211 atoms): 425 to 934 s each on 32 vCPUs (AMD EPYC, Intel Xeon).", "single points of a free atom or molecule in VASP, in several spin states (r²SCAN, r²SCAN+rVV10, PBEsol, RPBE) (1 atoms): 65 s on 16 vCPUs (AMD EPYC).", "r²SCAN relaxation in VASP, after an impact (210 atoms): 3,251 s on 32 vCPUs (AMD EPYC).", "r²SCAN single point in VASP, with Bader's charges by critic2 (210 atoms): 296 s on 32 vCPUs (AMD EPYC).", "single point in VASP (r²SCAN), 2 runs (210 to 211 atoms): 468 to 857 s each on 32 vCPUs (AMD EPYC, Intel Xeon)."]}